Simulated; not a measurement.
{"formula": "NaCmTe2", "space_group": "R-3m", "property": "effective masses", "method": {"name": "r²SCAN+rVV10 without spin–orbit coupling or phonons, as the bare bands' conductivity masses, averaged over each edge's carriers at 300 K", "program": "The DFT code and BoltzTraP2 26.3.1", "known_error": "We have no test on magnets or on f bands, whose masses depend strongly on the functional."}, "notes": ["A carrier's mass is the harmonic mean over directions.", "The distance to the next band is the least at one k-point, among the states within 0.1 eV of the edge.", "The masses are averaged over magnetic domains.", "The moments are held in their order, which a real crystal may have lost at 300 K. Another order, even of nearly the same energy, can halve or double a heavy mass.", "In reality an actinide's 5f bands are much changed by spin–orbit coupling and by correlation, which are left out, so the figures for any edge that is made of them are only a rough guide.", "The remaining notes are on the crystal's structure and ground state.", "Nearly all the compounds of Cm from which the hull is built are copies of like elements' compounds, so a missing competing phase is likelier than usual.", "The gap in r²SCAN+rVV10 is typically 20 to 30% too narrow, by our tests.", "With spin–orbit coupling a gap in r²SCAN+rVV10 is usually too narrow, so it needn't be nearer the real one than the gap without.", "r²SCAN+rVV10 can choose the wrong magnetic order, or give one to a crystal that really has none."], "structure": {"cell": {"a": 4.471, "c": 22.275}, "sites": [["Na", "3a", 0, 0, 0], ["Cm", "3b", 0, 0, 0.5], ["Te", "6c", 0, 0, 0.2466]], "relaxed_in": "r²SCAN+rVV10", "starting_structure": "a guess, made by putting other elements into another crystal's structure, with its cell estimated from like compounds, by learned potentials and a fit to DFT's volumes"}, "values": {"electron_mass_mₑ": 0.54, "electron_masses_by_direction_mₑ": {"in the ab plane": 0.46, "along c": 0.81}, "electron_density_of_states_mass_mₑ": 1.0, "effective_density_of_conduction_states_at_300_K_per_cm3": 2.5e+19, "distance_to_the_next_conduction_band_of_its_spin_eV": 0.35, "hole_mass_mₑ": 0.65, "hole_masses_by_direction_mₑ": {"in the ab plane": 0.48, "along c": 2.1}, "hole_density_of_states_mass_mₑ": 0.92, "effective_density_of_valence_states_at_300_K_per_cm3": 2.2e+19, "distance_to_the_next_valence_band_of_its_spin_eV": 0.0}, "ground_state": {"method": "r²SCAN+rVV10", "program": "dft", "energy_above_hull_meV_per_atom": 0, "magnetic_order": "antiferromagnetic"}, "notes_on_the_results": {"notes": ["The magnetic cell is twice as large as the crystal's primitive cell. That folds the bands, so the next band can be the same one, brought from another wavevector."]}, "run_times": {"this_property": ["r²SCAN+rVV10 single point with band energies, 6 runs (8 atoms, 196 k-points, spin-polarised): from 22 s (bands at 1 k-point) to 54 s (bands at 253 k-points) on 16 vCPUs, summing to 3.9 min.", "BoltzTraP2, band interpolation and Boltzmann transport (8 atoms, 12 bands, 552 irreducible k-points): 13 s on 4 vCPUs (AMD EPYC).", "Together these used 63 vCPU-minutes."]}}